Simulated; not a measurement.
{"series": "Re2Al (C11b) with any excess held in solution", "what_changes": "the composition", "about": "These values are gathered from the members' own records, and the series may have further members that aren't given here. A pair of members is compared in the methods that have both. The methods disagree on it if two put it in opposite orders, each by more than any stated margin, and it's otherwise too close to tell if one is within that margin. Signs are counted likewise. A percentage is null where the mean size is within the margin. Agreement between methods doesn't show that they're right.", "quantities": [{"quantity": "the activation energy for carrying Al through the bulk, in the direction where it's least, in eV", "methods_and_checks": ["Plane-wave DFT, on the structures of each member's meta-GGA, which began from a learned potential's search. PBEsol and RPBE are single points. An activation energy is the slope of the net transport's Arrhenius plot at 300 °C, with dilute defects in equilibrium, and includes their formation. In a compound a tracer's can be lower. This method missed its lab check. The main method differed from the measured values of 12 energies of vacancies' formation and migration by 12% on average; 5 elements' activation energies of self-diffusion by 3% on average; 5 elements' diffusion coefficients at high temperatures by a factor of 6.9 on average (all too low); 7 tracers' activation energies in compounds by 27% on average (5 too high); and 4 tracers' diffusion coefficients in compounds by a factor of 110 on average (all too low). Those are in Al, Co, Cu, Mo, MoSi2, Ni2Si, Ni3Al, NiAl, TiAl and W, and we found no firm value for Ru, Rh or Ir. Only the compounds' tracers were outside our limits. Compounds were taken as exactly stoichiometric, though a slight excess of one element can move their energies by more than these misses."], "members": [{"member": "0.2 at.% more Re", "note": "For the Re vacancy: A limiting hop's top has no unstable mode, so it's a flat shoulder or a shallow well, and the saddle lies a little higher. For the Re antisite with a vacancy: One of its main hops, in some method, has a prefactor that is about a hundredfold or more from our hops' median. We haven't tested whether the harmonic approximation holds there, so what it carries may be far off.", "r²SCAN": 5.2, "PBEsol": 5.17, "RPBE": 4.7}, {"member": "stoichiometric", "note": "For the Re vacancy: A limiting hop's top has no unstable mode, so it's a flat shoulder or a shallow well, and the saddle lies a little higher. For the Al antisite with a vacancy: The potential's search left paths untried or unsettled that might be lower along c.", "r²SCAN": 5.6, "PBEsol": 5.54, "RPBE": 5.05}, {"member": "0.2 at.% more Al", "note": "For the Re vacancy: A limiting hop's top has no unstable mode, so it's a flat shoulder or a shallow well, and the saddle lies a little higher. For the Al antisite with a vacancy: The potential's search left paths untried or unsettled that might be lower along c.", "r²SCAN": 3.75, "PBEsol": 3.66, "RPBE": 3.28}], "agreement": {"margin": 0.05, "all methods": {"on_each_member's_sign": {"agree": 3, "disagree": 0}, "on_each_pair's_order": {"agree": 3, "disagree": 0}}, "PBEsol against r²SCAN": {"on_each_member's_sign": {"agree": 3, "disagree": 0}, "on_each_pair's_order": {"agree": 3, "disagree": 0}, "mean_difference": -0.06, "mean_absolute_difference_as_percent_of_the_mean_size": 1.2, "mean_absolute_difference_in_changes_between_members_as_percent_of_their_mean_size": 3.2}, "RPBE against r²SCAN": {"on_each_member's_sign": {"agree": 3, "disagree": 0}, "on_each_pair's_order": {"agree": 3, "disagree": 0}, "mean_difference": -0.507, "mean_absolute_difference_as_percent_of_the_mean_size": 10.4, "mean_absolute_difference_in_changes_between_members_as_percent_of_their_mean_size": 4.3}}}, {"quantity": "the activation energy for carrying Re through the bulk, in the direction where it's least, in eV", "methods_and_checks": ["Plane-wave DFT, on the structures of each member's meta-GGA, which began from a learned potential's search. PBEsol and RPBE are single points. An activation energy is the slope of the net transport's Arrhenius plot at 300 °C, with dilute defects in equilibrium, and includes their formation. In a compound a tracer's can be lower. This method missed its lab check. The main method differed from the measured values of 12 energies of vacancies' formation and migration by 12% on average; 5 elements' activation energies of self-diffusion by 3% on average; 5 elements' diffusion coefficients at high temperatures by a factor of 6.9 on average (all too low); 7 tracers' activation energies in compounds by 27% on average (5 too high); and 4 tracers' diffusion coefficients in compounds by a factor of 110 on average (all too low). Those are in Al, Co, Cu, Mo, MoSi2, Ni2Si, Ni3Al, NiAl, TiAl and W, and we found no firm value for Ru, Rh or Ir. Only the compounds' tracers were outside our limits. Compounds were taken as exactly stoichiometric, though a slight excess of one element can move their energies by more than these misses."], "members": [{"member": "0.2 at.% more Re", "note": "For the Re vacancy: A limiting hop's top has no unstable mode, so it's a flat shoulder or a shallow well, and the saddle lies a little higher. For the Re antisite with a vacancy: One of its main hops, in some method, has a prefactor that is about a hundredfold or more from our hops' median. We haven't tested whether the harmonic approximation holds there, so what it carries may be far off.", "r²SCAN": 5.31, "PBEsol": 5.25, "RPBE": 4.78}, {"member": "stoichiometric", "note": "For the Re vacancy: A limiting hop's top has no unstable mode, so it's a flat shoulder or a shallow well, and the saddle lies a little higher. For the Al antisite with a vacancy: The potential's search left paths untried or unsettled that might be lower along c.", "r²SCAN": 4.84, "PBEsol": 4.78, "RPBE": 4.34}, {"member": "0.2 at.% more Al", "note": "For the Re vacancy: A limiting hop's top has no unstable mode, so it's a flat shoulder or a shallow well, and the saddle lies a little higher. For the Al antisite with a vacancy: The potential's search left paths untried or unsettled that might be lower along c.", "r²SCAN": 3.75, "PBEsol": 3.66, "RPBE": 3.28}], "agreement": {"margin": 0.05, "all methods": {"on_each_member's_sign": {"agree": 3, "disagree": 0}, "on_each_pair's_order": {"agree": 3, "disagree": 0}}, "PBEsol against r²SCAN": {"on_each_member's_sign": {"agree": 3, "disagree": 0}, "on_each_pair's_order": {"agree": 3, "disagree": 0}, "mean_difference": -0.07, "mean_absolute_difference_as_percent_of_the_mean_size": 1.5, "mean_absolute_difference_in_changes_between_members_as_percent_of_their_mean_size": 1.9}, "RPBE against r²SCAN": {"on_each_member's_sign": {"agree": 3, "disagree": 0}, "on_each_pair's_order": {"agree": 3, "disagree": 0}, "mean_difference": -0.5, "mean_absolute_difference_as_percent_of_the_mean_size": 10.8, "mean_absolute_difference_in_changes_between_members_as_percent_of_their_mean_size": 3.8}}}, {"quantity": "the activation energy for carrying whole formula units through the bulk, in the direction where it's least, in eV", "methods_and_checks": ["Plane-wave DFT, on the structures of each member's meta-GGA, which began from a learned potential's search. PBEsol and RPBE are single points. An activation energy is the slope of the net transport's Arrhenius plot at 300 °C, with dilute defects in equilibrium, and includes their formation. In a compound a tracer's can be lower. This method missed its lab check. The main method differed from the measured values of 12 energies of vacancies' formation and migration by 12% on average; 5 elements' activation energies of self-diffusion by 3% on average; 5 elements' diffusion coefficients at high temperatures by a factor of 6.9 on average (all too low); 7 tracers' activation energies in compounds by 27% on average (5 too high); and 4 tracers' diffusion coefficients in compounds by a factor of 110 on average (all too low). Those are in Al, Co, Cu, Mo, MoSi2, Ni2Si, Ni3Al, NiAl, TiAl and W, and we found no firm value for Ru, Rh or Ir. Only the compounds' tracers were outside our limits. Compounds were taken as exactly stoichiometric, though a slight excess of one element can move their energies by more than these misses."], "members": [{"member": "0.2 at.% more Re", "note": "For the Re vacancy: A limiting hop's top has no unstable mode, so it's a flat shoulder or a shallow well, and the saddle lies a little higher. For the Re antisite with a vacancy: One of its main hops, in some method, has a prefactor that is about a hundredfold or more from our hops' median. We haven't tested whether the harmonic approximation holds there, so what it carries may be far off.", "r²SCAN": 5.2, "PBEsol": 5.17, "RPBE": 4.7}, {"member": "stoichiometric", "note": "For the Re vacancy: A limiting hop's top has no unstable mode, so it's a flat shoulder or a shallow well, and the saddle lies a little higher. For the Al antisite with a vacancy: The potential's search left paths untried or unsettled that might be lower along c.", "r²SCAN": 5.6, "PBEsol": 5.54, "RPBE": 5.05}, {"member": "0.2 at.% more Al", "note": "For the Re vacancy: A limiting hop's top has no unstable mode, so it's a flat shoulder or a shallow well, and the saddle lies a little higher. For the Al antisite with a vacancy: The potential's search left paths untried or unsettled that might be lower along c.", "r²SCAN": 4.38, "PBEsol": 4.31, "RPBE": 3.9}], "agreement": {"margin": 0.05, "all methods": {"on_each_member's_sign": {"agree": 3, "disagree": 0}, "on_each_pair's_order": {"agree": 3, "disagree": 0}}, "PBEsol against r²SCAN": {"on_each_member's_sign": {"agree": 3, "disagree": 0}, "on_each_pair's_order": {"agree": 3, "disagree": 0}, "mean_difference": -0.0533, "mean_absolute_difference_as_percent_of_the_mean_size": 1.1, "mean_absolute_difference_in_changes_between_members_as_percent_of_their_mean_size": 3.3}, "RPBE against r²SCAN": {"on_each_member's_sign": {"agree": 3, "disagree": 0}, "on_each_pair's_order": {"agree": 3, "disagree": 0}, "mean_difference": -0.51, "mean_absolute_difference_as_percent_of_the_mean_size": 10.1, "mean_absolute_difference_in_changes_between_members_as_percent_of_their_mean_size": 5.7}}}]}